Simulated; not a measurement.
{"formula": "Ti8PdAu3", "space_group": "P4/mmm", "property": "Bader charges", "method": {"name": "r²SCAN, with Bader's analysis of the density", "program": "our DFT code", "known_error": "In our tests on over 100 crystals, our DFT code's and VASP's mean charges of an element differed by 0.01 e in the median, and by about 0.3 e at most, in perchlorates, where our DFT code's match a calculation with all the electrons."}, "notes": ["A Bader charge is not an oxidation state: in a salt it's usually smaller, and in an alloy it also counts how the atoms share the space.", "Our own script averages the atoms' charges, and gives any maximum of the density on a bond between two like atoms of a non-metal or metalloid to those atoms.", "Electrons between the atoms, as in an electride, count as an atom's unless the density has a maximum there.", "The values leave out spin–orbit coupling."], "caution": "Some of these results are doubtful; see the notes after them.", "values": {"mean_charges_e": {"Ti": null, "Pd": -1.47, "Au": -1.37}, "mean_basin_volumes_Å3": {"Ti": 13.0, "Pd": 21.4, "Au": 23.4}, "electrons_outside_the_atoms_per_formula_unit": null}, "structure": {"cell": {"a": 3.04, "c": 21.735}, "sites": [["Ti", "2g", 0, 0, 0.16], ["Ti", "2g", 0, 0, 0.3308], ["Ti", "2h", 0.5, 0.5, 0.0776], ["Ti", "2h", 0.5, 0.5, 0.4146], ["Pd", "1a", 0, 0, 0], ["Au", "1b", 0, 0, 0.5], ["Au", "2h", 0.5, 0.5, 0.2452]], "relaxed_in": "r²SCAN", "starting_structure": "a guess, made by putting other elements into a structure that a learned potential had relaxed, and scaling its cell"}, "ground_state": {"method": "r²SCAN", "program": "our DFT code", "energy_above_hull_meV_per_atom": 51, "magnetic_order": "none"}, "notes_on_the_results": {"notes": ["The density has maxima away from the nuclei, whose 1.08 electrons per formula unit belong to no atom.", "Some are so faint that a small change of the density could remove them. Ti has +0.83 e with them and about +0.70 without, so its charge is not settled.", "The basins leave out 2% of the cell, where the density is under 0.001 electrons per bohr³ or belongs to no atom."]}, "run_times": {"this_property": ["Our DFT code, r²SCAN single point with Bader charges (12 atoms, 512 k-points): 71 s on 4 vCPUs (Intel Xeon)."]}}